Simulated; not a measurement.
{"formula": "Ag2UO2(PO4)2", "space_group": "C2/m", "property": "effective masses", "method": {"name": "r²SCAN without spin–orbit coupling or phonons, as the bare bands' conductivity masses, averaged over each edge's carriers at 300 K", "program": "The DFT code and BoltzTraP2 26.3.1"}, "notes": ["A carrier's mass is the harmonic mean over directions.", "The distance to the next band is the least at one k-point, among the states within 0.1 eV of the edge.", "The moments are held in their order, which a real crystal may have lost at 300 K. Another order, even of nearly the same energy, can halve or double a heavy mass.", "Values are capped at 50 mₑ. A heavier mass is only rough, and the interpolation's noise can make it far too light.", "In reality an actinide's 5f bands are much changed by spin–orbit coupling and by correlation, which are left out, so the figures for any edge that is made of them are only a rough guide.", "The remaining notes are on the crystal's structure and ground state.", "r²SCAN can choose the wrong magnetic order, or give one to a crystal that really has none."], "caution": "Some of these results are doubtful; see the notes after them.", "values": {"electron_mass_mₑ": 4.5, "electron_masses_by_direction_mₑ": {"along b": 2.5, "along c": 3.9, "normal to the bc plane": "over 50"}, "electron_density_of_states_mass_mₑ": 9.2, "effective_density_of_conduction_states_at_300_K_per_cm3": 7e+20, "distance_to_the_next_conduction_band_of_its_spin_eV": 0.0, "hole_mass_mₑ": 3.2, "hole_masses_by_direction_mₑ": {"along c": 1.4, "along b": 5.2, "normal to the bc plane": 23}, "hole_density_of_states_mass_mₑ": 4.2, "effective_density_of_valence_states_at_300_K_per_cm3": 2.2e+20, "distance_to_the_next_valence_band_of_its_spin_eV": 0.22}, "structure": {"cell": {"a": 14.067, "b": 6.13, "c": 5.293, "beta": 105.11}, "sites": [["Ag", "4e", 0.25, 0.25, 0], ["U", "2c", 0, 0, 0.5], ["P", "4i", 0.3567, 0, 0.5736], ["O", "4i", 0.0849, 0, 0.8186], ["O", "4i", 0.2877, 0, 0.2895], ["O", "4i", 0.2891, 0, 0.7652], ["O", "8j", 0.0838, 0.2901, 0.3833]], "relaxed_in": "r²SCAN", "starting_structure": "a guess, made by putting other elements into another crystal's structure, and relaxing or resizing it with learned potentials"}, "ground_state": {"method": "r²SCAN", "program": "dft", "energy_above_hull_meV_per_atom": 0, "magnetic_order": "antiferromagnetic"}, "notes_on_the_results": {"notes": ["Electrons: 2.46 mₑ along b, 3.87 along c and 230 normal to the bc plane, with a harmonic mean of 4.49. Their density-of-states mass, with all bands and valleys, is 9.22 mₑ. At the edge's own wavevector, the next band of its spin lies 0.01 eV higher. Among the states within 0.1 eV of the edge, that vertical distance falls to zero.", "The gap of these bands, 0.73 eV, is well under HSE06's, 2.18, so their edges may be other states than the real ones, or have other shapes.", "The magnetic cell is twice as large as the crystal's primitive cell. That folds the bands, so the next band can be the same one, brought from another wavevector.", "The remaining notes are on the crystal's structure and ground state.", "Without a U, the gap in r²SCAN of a compound with moments on an open d shell can be several times too narrow."], "on_the_method": {"known_error": "We have no test on magnets or on bands as narrow as its electrons' and holes', whose masses depend strongly on the functional, and whose real carriers often hop as small polarons."}}, "run_times": {"this_property": ["r²SCAN single point with band energies, 5 runs (30 atoms, 120 k-points, spin-polarised): from 49 s (bands at 35 k-points) to 2.2 min (bands at 320 k-points) on 16 vCPUs (AMD EPYC), summing to 8.2 min.", "BoltzTraP2, band interpolation and Boltzmann transport (30 atoms, 8 bands, 503 irreducible k-points): 6 s on 4 vCPUs (Intel Xeon).", "Together these used 2.2 vCPU-hours."]}}